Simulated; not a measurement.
{"material": "P4/mmm TiAlN₂(001) [rock salt (100)] on Fm-3m SrO(100)", "family": "metals on semiconductors and insulators", "design": {"substrate": "SrO", "film": "TiAlN2", "fit": 1}, "method": "One abrupt interface between two stoichiometric slabs in vacuum, at 0 K, with the film strained to the substrate. Indices are on the axes of each space group's standard setting. Each crystal was relaxed beforehand in r²SCAN+rVV10 in VASP. The learned potential PET-MAD ranked its faces and endings, and with D3 chose the arrangement, and but for magnetic metals and some other magnets set the film's thinning and inner displacements and each slab's far face, which DFT holds as they are. r²SCAN+rVV10 in our DFT code (PAW, 480 eV, dipole correction) relaxed up to 6 Å on each side of the interface, and the same atoms of each slab alone, for up to three pairs of endings. The values are those of the pair with the highest work of separation less the cost of its two cuts, which is the potential's less what the bare slabs gain in DFT. Band edges are those of the unstrained bulk crystals in HSE06, plus any spin–orbit shift from r²SCAN in VASP, lined up by the atoms' potentials in each slab's middle, and followed to the interface along any field there.", "check_against_measurements": {"summary": "The barriers were compared with published measurements on 249 pairs, whatever face was measured and with a pair's two barriers related by its measured gap, and were 0.45 eV off for electrons and 0.53 for holes (root mean square), with the largest misses on wide gaps. Their differences between two substrates under one metal beat predicting none, though for electrons only narrowly without the gaps of over 5 eV, but those between two metals on one substrate didn't: they were 0.44 eV off against 0.38, though 70% of those measured at 0.2 eV or more had the right sign. The works were compared with those of 62 pairs, mostly from liquid drops on ceramics or glass and then raised by 28% (the median by which the solid metals' calculated surface energies exceed their liquids' measured surface tensions), and were 0.76 J/m² too high on average, most of all on nitrides, SiC and diamond, and their differences were worse than predicting none (1.04 against 0.54 J/m²). The dipole is unchecked. Where two metals' barriers were calculated to differ by 0.65 eV or more, the measured difference was typically a third of that, so a ranking of metals is the calculation's, and may not hold in real contacts. The 25 electron barriers that were calculated at 0.6 eV or less, with 1.5 eV or more for holes, were 0.5 eV too low on average. About a fifth of the library was added after this comparison: most of its magnets, ordered alloys and semimetals, every crystal of over 24 atoms, and those with Pr, Nd or a noble gas. Eleven electron barriers with those metals, seven of them Cr's, were then 0.77 eV off, or 0.43 without Cr on BN, which was 2.2 eV too low. Three more were stopped unfinished.", "properties": {"electron barrier": {"bar": "missed, with an error in a change of substrate of 0.63 eV, against a bar of 0.40 and 1.31 for predicting no change", "least_change_taken_as_resolved": "0.65 eV"}, "hole barrier": {"bar": "missed, with an error in a change of substrate of 0.80 eV, against a bar of 0.40 and 1.71 for predicting no change", "least_change_taken_as_resolved": "0.8 eV"}}, "failed": {"a barrier's change between two metals on one substrate": "an error of 0.44 eV, against a bar of 0.40 and 0.38 for predicting no change", "work of separation": "an error in a change of 1.04 J/m², against a bar of 0.45 and 0.54 for predicting no change"}}, "known_limit": "Against measurements of liquid metals on crystals with a gap, this method's works of separation did worse than predicting no change. They are those of ideal, clean faces, and can be many times the measured ones, above all on diamond, SiC and nitrides. Our DFT code often warns that a k-mesh, which is shifted off Γ, lacks the crystal's symmetry. For 107 bulk crystals with that warning, the HSE06 gaps were within 0.1 eV of VASP's. Its effect on the slabs is untested.", "warnings": ["Under this face, TiAlN₂'s ordered cell has planes with unlike shares of Al and Ti, where a random alloy's are alike. So its bare levels and the values belong to this ordering and ending, and needn't be the alloy's.", "TiAlN₂ is a small ordered cell, which stands for a crystal whose mixed atoms are usually disordered.", "Nothing tests how far the two crystals would react in time, or whether this interface could be grown. Other faces, endings or oxygen contents can give very different values."], "caution": "Some of these results are doubtful; see the notes after them.", "substrate": {"formula": "SrO", "space_group": "Fm-3m", "lattice_lengths_A": [5.149, 5.149, 5.149], "face": "(100)", "cells_in_the_ending": 1, "outer_planes_before_relaxing": "SrO, SrO at 2.6 Å", "on_the_relaxed_bare_face": "each element's outermost atom lies at a depth of 0.0 Å for Sr and 0.1 Å for O", "hse06_gap_eV": 4.77, "r2scan_rvv10_gap_without_spin_orbit_coupling_eV": 3.75, "spin_orbit_coupling_included": true, "bare_ionisation_energy_eV": 4.81, "bare_electron_affinity_eV": 0.04}, "film": {"formula": "TiAlN2", "space_group": "P4/mmm", "lattice_lengths_A": [2.923, 2.923, 4.207], "face": "(001)", "cells_in_the_ending": 1, "outer_planes_before_relaxing": "AlN, TiN at 2.1 Å", "on_the_relaxed_bare_face": "each element's outermost atom lies at a depth of 0.0 Å for N, 0.1 Å for Al and 2.2 Å for Ti", "note": "The lattice lengths are the unstrained crystal's, and the bare levels the strained film's.", "bare_work_function_eV": 2.44}, "fit": "8 cells of TiAlN₂(001) on 5 of SrO(100), with [1-10] along [01-3], in 66.3 Å² and 166 atoms; the film is strained by −1.5% and −1.5% in the plane and +1.5% along its normal", "values": {"electron_barrier_eV": 0.29, "hole_barrier_eV": 4.49, "work_of_separation_J_per_m2": 0.91, "shortest_distance_across_A": 1.84, "interface_dipole_eV": 2.12}, "standard_errors": {"electron_barrier_eV": 0.07, "hole_barrier_eV": 0.07, "interface_dipole_eV": 0.07}, "definitions": {"electron_barrier_eV": "The substrate's conduction edge less the Fermi level.", "hole_barrier_eV": "The Fermi level less the substrate's valence edge.", "work_of_separation_J_per_m2": "The energy to part the interface into two relaxed slabs, with the film still strained.", "shortest_distance_across_A": "The shortest distance between an atom of the substrate and one of the film.", "interface_dipole_eV": "How far joining raises the film's levels against the substrate's, from where a common vacuum level puts them.", "standard_errors": "Rough allowances for tied endings, a field in a slab, charge in r²SCAN's bands or a semimetal's gap on the k-mesh. They aren't statistical, and leave out the method's own error."}, "search": ["the learned potential PET-MAD, with D3's dispersion, relaxed 32 placings of 2 pairs of endings, and has a work of separation of 1.07 J/m² for this one", "SrO ends, before relaxing and in one cell of its face, in SrO, SrO at 2.6 Å", "TiAlN₂ ends, before relaxing and in one cell of its face, in AlN, TiN at 2.1 Å", "TiAlN₂'s indices are on its ordered cell's axes, and its (001) is the (100) face of its parent rock salt"], "other_endings": ["in the same DFT with TiAlN₂ ending in TiN, AlN at 2.1 Å, which ranks 0.18 J/m² behind: electron barrier 0.41 eV, hole barrier 4.37 eV, dipole +1.17 eV and work of separation 0.73 J/m², with a bare work function of 1.62 eV for TiAlN₂ and Ti–O nearest across (its joined cell's furthest atom, of Ti, moved 0.39 Å; less sure, for a field in a slab)"], "bonding": "shortest distance across 1.84 Å (Al–O, the film's atom first); contacts within 1.17 times their covalent radii and 0.7 Å of both atoms' shortest: Al–O 3.0 per nm² at 1.84 Å, N–Sr 9.1 per nm² at 2.77–3.11 Å, Al–Sr 9.1 per nm² at 3.16–3.30 Å", "structure": {"cell_A": [[3.641, 7.282, 0.0], [-7.282, 3.641, 0.0], [0.0, 0.0, 43.2]], "symbols": "Sr O Sr O Sr O Sr O Sr O Sr O Sr O Sr O Sr O Sr O Sr O Sr O Sr O Sr O Sr O Sr O Sr O Sr O Sr O Sr O Sr O Sr O Sr O Sr O Sr O Sr O Sr O Sr O Sr O Sr O Sr O Sr O Sr O Sr O Sr O Ti N Al N Ti N Al N Ti N Al N Ti N Al N Ti N Al N Ti N Al N Ti N Al N Ti N Al N Ti N Al N Ti N Al N Ti N Al N Ti N Al N Ti N Al N Ti N Al N Ti N Al N Ti N Al N Ti N Al N Ti N Al N Ti N Al N Ti N Al N Ti N Al N Ti N Al N Ti N Al N Ti N Al N", "substrate_atoms": 70, "positions_from_the_learned_potential_A": [[-3.64, 3.64, 7.16], [-1.82, 5.46, 7.23], [-1.82, 5.46, 9.71], [-3.64, 3.64, 9.71], [-3.64, 3.64, 12.29], [-1.82, 5.46, 12.29], [-1.82, 5.46, 14.87], [-3.64, 3.64, 14.87], [-3.64, 3.64, 17.44], [-1.82, 5.46, 17.44], [-1.8, 5.46, 19.98], [-3.64, 3.64, 20.1], [-3.64, 3.63, 22.69], [-1.63, 5.57, 23.05], [-3.64, 7.28, 7.16], [-1.82, 9.1, 7.23], [-1.82, 9.1, 9.71], [-3.64, 7.28, 9.71], [-3.64, 7.28, 12.29], [-1.82, 9.1, 12.29], [-1.82, 9.1, 14.87], [-3.64, 7.28, 14.87], [-3.64, 7.28, 17.44], [-1.82, 9.1, 17.44], [-1.83, 9.1, 19.98], [-3.57, 7.26, 20.06], [-3.74, 7.22, 22.58], [-1.98, 8.95, 23.05], [3.64, 7.28, 7.16], [-5.46, 5.46, 7.23], [-5.46, 5.46, 9.71], [-0.0, 0.0, 9.71], [0.0, 0.0, 12.29], [-5.46, 5.46, 12.29], [-5.46, 5.46, 14.87], [0.0, 0.0, 14.87], [0.0, 0.0, 17.44], [-5.46, 5.46, 17.44], [-5.46, 5.43, 20.0], [-3.62, 10.89, 20.07], [3.54, 7.3, 22.61], [-5.41, 5.37, 22.41], [-0.0, 3.64, 7.16], [1.82, 5.46, 7.23], [1.82, 5.46, 9.71], [-0.0, 3.64, 9.71], [-0.0, 3.64, 12.29], [1.82, 5.46, 12.29], [1.82, 5.46, 14.87], [-0.0, 3.64, 14.87], [-0.0, 3.64, 17.44], [1.82, 5.46, 17.44], [1.82, 5.46, 19.98], [-0.02, 3.67, 20.07], [0.11, 3.62, 22.6], [1.83, 5.46, 22.39], [-0.0, 7.28, 7.16], [-1.82, 1.82, 7.23], [-1.82, 1.82, 9.71], [-0.0, 7.28, 9.71], [-0.0, 7.28, 12.29], [-1.82, 1.82, 12.29], [-1.82, 1.82, 14.87], [-0.0, 7.28, 14.87], [-0.0, 7.28, 17.44], [-1.82, 1.82, 17.44], [-1.81, 1.84, 20.0], [-0.07, 7.29, 20.06], [0.11, 7.34, 22.58], [-1.86, 1.89, 22.41], [-2.25, 4.06, 35.98], [-4.07, 4.97, 36.04], [-4.07, 4.97, 33.95], [-2.25, 4.06, 33.95], [-2.25, 4.06, 31.85], [-4.07, 4.97, 31.85], [-4.06, 4.97, 29.74], [-2.26, 4.05, 29.75], [-2.25, 4.1, 27.64], [-4.07, 4.97, 27.64], [-4.15, 5.0, 25.61], [-2.27, 3.98, 25.43], [-0.43, 7.7, 35.98], [-2.25, 8.61, 36.04], [-2.25, 8.61, 33.95], [-0.43, 7.7, 33.95], [-0.43, 7.7, 31.85], [-2.25, 8.61, 31.85], [-2.24, 8.6, 29.74], [-0.42, 7.7, 29.74], [-0.48, 7.68, 27.58], [-2.24, 8.61, 27.72], [-2.1, 8.8, 24.86], [-0.36, 7.75, 25.29], [-1.34, 1.33, 35.98], [-3.16, 2.24, 36.04], [-3.16, 2.24, 33.95], [-1.34, 1.33, 33.95], [-1.34, 1.33, 31.85], [-3.16, 2.24, 31.85], [-3.16, 2.23, 29.74], [-1.35, 1.32, 29.76], [-1.35, 1.31, 27.68], [-3.16, 2.23, 27.63], [-3.08, 2.21, 25.6], [-1.29, 1.32, 25.55], [-5.89, 5.88, 35.98], [-0.43, 3.15, 36.04], [-0.43, 3.15, 33.95], [-5.89, 5.88, 33.95], [-5.89, 5.88, 31.85], [-0.43, 3.15, 31.85], [-0.43, 3.16, 29.75], [-5.89, 5.88, 29.76], [-5.88, 5.9, 27.68], [-0.44, 3.15, 27.69], [-0.43, 3.13, 25.69], [-5.94, 5.89, 25.56], [0.48, 4.97, 35.98], [-1.34, 5.88, 36.04], [-1.34, 5.88, 33.95], [0.48, 4.97, 33.95], [0.48, 4.97, 31.85], [-1.34, 5.88, 31.85], [-1.34, 5.89, 29.74], [0.49, 4.97, 29.75], [0.44, 5.0, 27.63], [-1.35, 5.88, 27.72], [-1.5, 5.72, 24.86], [0.46, 4.92, 25.41], [-4.07, 9.52, 35.98], [1.39, 6.79, 36.04], [1.39, 6.79, 33.95], [-4.07, 9.52, 33.95], [-4.07, 9.52, 31.85], [1.39, 6.79, 31.85], [1.38, 6.78, 29.74], [-4.08, 9.52, 29.75], [-4.03, 9.49, 27.63], [1.39, 6.78, 27.61], [1.38, 6.76, 25.57], [-4.06, 9.56, 25.41], [-4.98, 3.15, 35.98], [-6.8, 4.06, 36.04], [-6.8, 4.06, 33.95], [-4.98, 3.15, 33.95], [-4.98, 3.15, 31.85], [-6.8, 4.06, 31.85], [-6.8, 4.05, 29.75], [-4.97, 3.15, 29.75], [-4.98, 3.11, 27.64], [-6.79, 4.05, 27.69], [-6.8, 4.08, 25.7], [-4.97, 3.23, 25.43], [-3.16, 6.79, 35.98], [-4.98, 7.7, 36.04], [-4.98, 7.7, 33.95], [-3.16, 6.79, 33.95], [-3.16, 6.79, 31.85], [-4.98, 7.7, 31.85], [-4.97, 7.71, 29.74], [-3.17, 6.79, 29.74], [-3.11, 6.81, 27.58], [-4.98, 7.71, 27.62], [-4.98, 7.72, 25.59], [-3.24, 6.74, 25.3]], "relaxed_positions_A": [[-3.64, 3.64, 7.16], [-1.82, 5.46, 7.23], [-1.82, 5.46, 9.71], [-3.64, 3.64, 9.71], [-3.64, 3.64, 12.29], [-1.82, 5.46, 12.29], [-1.82, 5.46, 14.87], [-3.64, 3.64, 14.87], [-3.64, 3.64, 17.44], [-1.82, 5.46, 17.44], [-1.81, 5.45, 20.01], [-3.64, 3.64, 20.07], [-3.63, 3.63, 22.71], [-1.64, 5.57, 23.01], [-3.64, 7.28, 7.16], [-1.82, 9.1, 7.23], [-1.82, 9.1, 9.71], [-3.64, 7.28, 9.71], [-3.64, 7.28, 12.29], [-1.82, 9.1, 12.29], [-1.82, 9.1, 14.87], [-3.64, 7.28, 14.87], [-3.64, 7.28, 17.44], [-1.82, 9.1, 17.44], [-1.83, 9.1, 20.01], [-3.57, 7.26, 20.04], [-3.74, 7.22, 22.59], [-1.97, 8.96, 23.01], [3.64, 7.28, 7.16], [-5.46, 5.46, 7.23], [-5.46, 5.46, 9.71], [-0.0, 0.0, 9.71], [0.0, 0.0, 12.29], [-5.46, 5.46, 12.29], [-5.46, 5.46, 14.87], [0.0, 0.0, 14.87], [0.0, 0.0, 17.44], [-5.46, 5.46, 17.44], [-5.46, 5.44, 19.99], [-3.62, 10.89, 20.04], [3.55, 7.3, 22.62], [-5.41, 5.38, 22.38], [-0.0, 3.64, 7.16], [1.82, 5.46, 7.23], [1.82, 5.46, 9.71], [-0.0, 3.64, 9.71], [0.0, 3.64, 12.29], [1.82, 5.46, 12.29], [1.82, 5.46, 14.87], [0.0, 3.64, 14.87], [0.0, 3.64, 17.44], [1.82, 5.46, 17.44], [1.82, 5.46, 19.98], [-0.02, 3.67, 20.04], [0.1, 3.61, 22.62], [1.83, 5.46, 22.36], [-0.0, 7.28, 7.16], [-1.82, 1.82, 7.23], [-1.82, 1.82, 9.71], [-0.0, 7.28, 9.71], [0.0, 7.28, 12.29], [-1.82, 1.82, 12.29], [-1.82, 1.82, 14.87], [0.0, 7.28, 14.87], [0.0, 7.28, 17.44], [-1.82, 1.82, 17.44], [-1.81, 1.84, 19.99], [-0.06, 7.29, 20.04], [0.11, 7.32, 22.58], [-1.86, 1.89, 22.38], [-2.25, 4.06, 36.03], [-4.07, 4.97, 36.09], [-4.07, 4.97, 34.0], [-2.25, 4.06, 34.0], [-2.25, 4.06, 31.9], [-4.07, 4.97, 31.9], [-4.06, 4.98, 29.75], [-2.25, 4.06, 29.78], [-2.25, 4.1, 27.63], [-4.07, 4.98, 27.63], [-4.17, 5.01, 25.62], [-2.25, 3.96, 25.4], [-0.43, 7.7, 36.03], [-2.25, 8.61, 36.09], [-2.25, 8.61, 34.0], [-0.43, 7.7, 34.0], [-0.43, 7.7, 31.9], [-2.25, 8.61, 31.9], [-2.24, 8.6, 29.74], [-0.42, 7.7, 29.77], [-0.48, 7.69, 27.56], [-2.24, 8.61, 27.7], [-2.07, 8.82, 24.84], [-0.36, 7.78, 25.27], [-1.34, 1.33, 36.03], [-3.16, 2.24, 36.09], [-3.16, 2.24, 34.0], [-1.34, 1.33, 34.0], [-1.34, 1.33, 31.9], [-3.16, 2.24, 31.9], [-3.16, 2.23, 29.75], [-1.34, 1.33, 29.79], [-1.35, 1.31, 27.67], [-3.16, 2.23, 27.63], [-3.07, 2.21, 25.6], [-1.29, 1.3, 25.52], [-5.89, 5.88, 36.03], [-0.43, 3.15, 36.09], [-0.43, 3.15, 34.0], [-5.89, 5.88, 34.0], [-5.89, 5.88, 31.9], [-0.43, 3.15, 31.9], [-0.43, 3.16, 29.75], [-5.89, 5.89, 29.79], [-5.88, 5.9, 27.68], [-0.44, 3.15, 27.69], [-0.42, 3.13, 25.7], [-5.95, 5.91, 25.53], [0.48, 4.97, 36.03], [-1.34, 5.88, 36.09], [-1.34, 5.88, 34.0], [0.48, 4.97, 34.0], [0.48, 4.97, 31.9], [-1.34, 5.88, 31.9], [-1.34, 5.89, 29.74], [0.49, 4.97, 29.77], [0.44, 5.0, 27.61], [-1.35, 5.88, 27.69], [-1.53, 5.7, 24.85], [0.46, 4.94, 25.38], [-4.07, 9.52, 36.03], [1.39, 6.79, 36.09], [1.39, 6.79, 34.0], [-4.07, 9.52, 34.0], [-4.07, 9.52, 31.9], [1.39, 6.79, 31.9], [1.39, 6.78, 29.74], [-4.07, 9.52, 29.77], [-4.03, 9.49, 27.61], [1.39, 6.78, 27.61], [1.38, 6.76, 25.57], [-4.04, 9.55, 25.38], [-4.98, 3.15, 36.03], [-6.8, 4.06, 36.09], [-6.8, 4.06, 34.0], [-4.98, 3.15, 34.0], [-4.98, 3.15, 31.9], [-6.8, 4.06, 31.9], [-6.8, 4.05, 29.75], [-4.97, 3.15, 29.78], [-4.98, 3.11, 27.63], [-6.79, 4.06, 27.69], [-6.81, 4.08, 25.7], [-4.97, 3.26, 25.4], [-3.16, 6.79, 36.03], [-4.98, 7.7, 36.09], [-4.98, 7.7, 34.0], [-3.16, 6.79, 34.0], [-3.16, 6.79, 31.9], [-4.98, 7.7, 31.9], [-4.97, 7.71, 29.74], [-3.17, 6.79, 29.77], [-3.11, 6.81, 27.57], [-4.98, 7.71, 27.62], [-4.97, 7.73, 25.58], [-3.24, 6.71, 25.28]], "largest_force_eV_per_A": 0.049}, "notes_on_the_results": {"warnings": ["The slab of SrO carries a field, by which its levels are put 0.48 eV lower at the interface than in its middle. The values are less sure for that."]}, "run_times": ["structure search with the learned potential PET-MAD and D3 (166 atoms): 211 s on 16 vCPUs (AMD EPYC).", "r²SCAN+rVV10 potentials and edges of a bulk crystal in our DFT code (2 atoms): 6 s on 16 vCPUs (Intel Xeon).", "HSE06 band edges of a bulk crystal in our DFT code (2 atoms): 6 s on 16 vCPUs (Intel Xeon).", "r²SCAN+rVV10 relaxation of a slab in our DFT code, 2 runs (166 atoms): 2,922 to 4,579 s each on 16 vCPUs (AMD EPYC, Intel Xeon).", "r²SCAN+rVV10 single point of a slab in our DFT code, 2 runs (166 atoms): 2,281 to 2,425 s each on 16 vCPUs (Intel Xeon).", "r²SCAN+rVV10 relaxation of a slab in our DFT code, 3 runs (70 to 96 atoms): 30 to 62 s each on 16 vCPUs (AMD EPYC, Intel Xeon).", "r²SCAN+rVV10 single point of a slab in our DFT code, 3 runs (70 to 96 atoms): 36 to 103 s each on 16 vCPUs (AMD EPYC, Intel Xeon).", "r²SCAN+rVV10 relaxation of a slab in our DFT code (166 atoms): 4,823 s on 16 vCPUs (Intel Xeon)."]}